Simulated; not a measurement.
{"series": "The structure and bands of amorphous In–Sn–Zn oxides with Sn:Zn = 1:1", "what_changes": "In's share of the cations, with the O that keeps every cation fully oxidised, and the cells' size and rate of cooling where the members' names differ in them. Size alone can do as much as a cation, since In-rich cells of 60 metal atoms quenched 2 to 3% denser than those of 72. Films of In, Ga and Zn alone, but for In₂O₃ in its smaller cells, were quenched by another version of the learned potential", "about": "These values are gathered from the members' own records, and the series may have further members that aren't given here. A pair of members is compared in the methods that have both. The methods disagree on it if two put it in opposite orders, each by more than any stated margin, and it's otherwise too close to tell if one is within that margin. Signs are counted likewise. A percentage is null where the mean size is within the margin. Agreement between methods doesn't show that they're right.", "quantities": [{"quantity": "gap, in eV", "methods_and_checks": ["Plane-wave PAW calculations in the DFT code, on periodic amorphous cells of 52 to 72 metal atoms, which a learned potential quenched and r²SCAN relaxed. The other methods are single points there, and the nuclei are at rest. DD-PBE0 has 1/ε∞ of exact exchange, and HISS is a double range-separated hybrid. DD-RSH-CAM has Thomas and Fermi's range here, counting any filled outer d shells, which isn't fitted to ε(q) as the published method's is. Each value is from six cells, which the methods share, so they can agree on a difference that is only the cells' scatter. Cells that began to crystallise, or that formed an O–O or metal–metal bond, were dropped, and r²SCAN aged the rest by keeping the lower forms that passing defects set off. Real films are sputtered or grown, and not quenched. The gap is from the highest filled level to the lowest empty one. The former is a localised tail state, so it isn't a Tauc gap. Before any ageing, eight cells of InGaZnO₄ that were three times as large had mean gaps at Γ 11 ± 4% narrower in r²SCAN and 7 ± 2% in HSE06 than eight of 168 atoms (with standard errors). So the gap isn't converged in size, probably since a larger cell holds a deeper tail state. Measured amorphous oxides with Sn, Si or Mg were compared with the nearest of our films, or with a mean of two. Films with W, Al, Hf or any other added cation weren't checked, nor were any masses, edges or permittivities. Four densities, of In–Si and In–Sn oxides, were 7.2% off in r²SCAN (root mean square), and their changes by 60% of the measured ones, which misses our bars of 5 and 50%. In–Si's three were 5 to 9% too high and In–Sn's 4% too low, but they were measured in different ways. With no bar set, ours were 16 and 21% denser than an ALD Sn–Zn oxide and SnO₂ from solution. The peaks of nine In–O, Sn–O and Zn–O bond lengths were 0.8% off (root mean square), within our bar of 2%. Against six measured gaps of oxides with Sn or Mg, HSE06's were 17 to 45% too narrow (31% on average), which misses our bar of 15%, r²SCAN's 63% and TASK's 36%, while DD-RSH-CAM's were on average 18% too wide. HISS's and DD-PBE0's were 12 and 15% off, either way (root mean squares). No method gave the changes from film to film better than guessing none, though the papers' ways of reading a gap differ by about as much as their films do. A measured gap is an extrapolated onset, which leaves out the tail states that set these."], "members": [{"member": "Sn:Zn = 1:1, in cells of 155 atoms, cooled at 30 K/ps", "note": "r²SCAN's standard error over 6 cells is 0.04. The two DD hybrids take 1/ε∞ = 0.263. Its cells' Bragg strength, a measure of order that is about 1 in a crystal, and lower in a glass's larger cells, is 0.19.", "r²SCAN": 1.21, "TASK": 2.05, "HSE06": 2.31, "HISS": 3.26, "DD-PBE0": 3.14, "DD-RSH-CAM": 3.99}, {"member": "In:Sn:Zn = 1:1:1, in cells of 150 atoms, cooled at 30 K/ps", "note": "r²SCAN's standard error over 6 cells is 0.05. The two DD hybrids take 1/ε∞ = 0.256. Its cells' Bragg strength, a measure of order that is about 1 in a crystal, and lower in a glass's larger cells, is 0.19.", "r²SCAN": 1.02, "TASK": 1.87, "HSE06": 2.08, "HISS": 3.01, "DD-PBE0": 2.83, "DD-RSH-CAM": 3.64}, {"member": "In:Sn:Zn = 4:1:1, in cells of 150 atoms, cooled at 30 K/ps", "note": "r²SCAN's standard error over 6 cells is 0.04. The two DD hybrids take 1/ε∞ = 0.248. Its cells' Bragg strength, a measure of order that is about 1 in a crystal, and lower in a glass's larger cells, is 0.25.", "r²SCAN": 0.96, "TASK": 1.82, "HSE06": 1.97, "HISS": 2.87, "DD-PBE0": 2.63, "DD-RSH-CAM": 3.38}, {"member": "In₂O₃, in cells of 150 atoms, cooled at 30 K/ps", "note": "r²SCAN's standard error over 6 cells is 0.04. The two DD hybrids take 1/ε∞ = 0.238. Its cells' Bragg strength, a measure of order that is about 1 in a crystal, and lower in a glass's larger cells, is 0.27.", "r²SCAN": 0.93, "TASK": 1.8, "HSE06": 1.87, "HISS": 2.8, "DD-PBE0": 2.44, "DD-RSH-CAM": 3.13}], "agreement": {"margin": 0.1, "all methods": {"on_each_member's_sign": {"agree": 4, "disagree": 0}, "on_each_pair's_order": {"agree": 3, "disagree": 0, "too_close_to_tell": 3}}, "TASK against r²SCAN": {"on_each_member's_sign": {"agree": 4, "disagree": 0}, "on_each_pair's_order": {"agree": 3, "disagree": 0, "too_close_to_tell": 3}, "mean_difference": 0.855, "mean_absolute_difference_as_percent_of_the_mean_size": 83.0, "mean_absolute_difference_in_changes_between_members_as_percent_of_their_mean_size": 11.1}, "HSE06 against r²SCAN": {"on_each_member's_sign": {"agree": 4, "disagree": 0}, "on_each_pair's_order": {"agree": 3, "disagree": 0, "too_close_to_tell": 3}, "mean_difference": 1.03, "mean_absolute_difference_as_percent_of_the_mean_size": 99.8, "mean_absolute_difference_in_changes_between_members_as_percent_of_their_mean_size": 58.9}, "HISS against r²SCAN": {"on_each_member's_sign": {"agree": 4, "disagree": 0}, "on_each_pair's_order": {"agree": 3, "disagree": 0, "too_close_to_tell": 3}, "mean_difference": 1.95, "mean_absolute_difference_as_percent_of_the_mean_size": 189.8, "mean_absolute_difference_in_changes_between_members_as_percent_of_their_mean_size": 68.9}, "DD-PBE0 against r²SCAN": {"on_each_member's_sign": {"agree": 4, "disagree": 0}, "on_each_pair's_order": {"agree": 3, "disagree": 0, "too_close_to_tell": 3}, "mean_difference": 1.73, "mean_absolute_difference_as_percent_of_the_mean_size": 168.0, "mean_absolute_difference_in_changes_between_members_as_percent_of_their_mean_size": 155.6}, "DD-RSH-CAM against r²SCAN": {"on_each_member's_sign": {"agree": 4, "disagree": 0}, "on_each_pair's_order": {"agree": 3, "disagree": 0, "too_close_to_tell": 3}, "mean_difference": 2.5, "mean_absolute_difference_as_percent_of_the_mean_size": 243.2, "mean_absolute_difference_in_changes_between_members_as_percent_of_their_mean_size": 215.6}}}, {"quantity": "valence edge against a reference at the O atoms, in eV", "methods_and_checks": ["Plane-wave PAW calculations in the DFT code, on periodic amorphous cells of 52 to 72 metal atoms, which a learned potential quenched and r²SCAN relaxed. The other methods are single points there, and the nuclei are at rest. DD-PBE0 has 1/ε∞ of exact exchange, and HISS is a double range-separated hybrid. DD-RSH-CAM has Thomas and Fermi's range here, counting any filled outer d shells, which isn't fitted to ε(q) as the published method's is. Each value is from six cells, which the methods share, so they can agree on a difference that is only the cells' scatter. Cells that began to crystallise, or that formed an O–O or metal–metal bond, were dropped, and r²SCAN aged the rest by keeping the lower forms that passing defects set off. Real films are sputtered or grown, and not quenched. An edge's zero is the electrostatic potential within 0.5 Å of the O nuclei, less the free atom's, as a mean. It depends on the PAW datasets, so only changes between films in one method mean anything. Those aren't band offsets, since the zero moves with O's neighbours, as a core level does. Before any ageing, eight cells of InGaZnO₄ that were three times as large had mean gaps at Γ 11 ± 4% narrower in r²SCAN and 7 ± 2% in HSE06 than eight of 168 atoms (with standard errors). So the gap isn't converged in size, probably since a larger cell holds a deeper tail state."], "members": [{"member": "Sn:Zn = 1:1, in cells of 155 atoms, cooled at 30 K/ps", "note": "r²SCAN's standard error over 6 cells is 0.03. The two DD hybrids take 1/ε∞ = 0.263.", "r²SCAN": -10.06, "TASK": -10.54, "HSE06": -10.89, "HISS": -11.91, "DD-PBE0": -11.4, "DD-RSH-CAM": -12.24}, {"member": "In:Sn:Zn = 1:1:1, in cells of 150 atoms, cooled at 30 K/ps", "note": "r²SCAN's standard error over 6 cells is 0.06. The two DD hybrids take 1/ε∞ = 0.256.", "r²SCAN": -10.07, "TASK": -10.55, "HSE06": -10.87, "HISS": -11.89, "DD-PBE0": -11.33, "DD-RSH-CAM": -12.14}, {"member": "In:Sn:Zn = 4:1:1, in cells of 150 atoms, cooled at 30 K/ps", "note": "r²SCAN's standard error over 6 cells is 0.04. The two DD hybrids take 1/ε∞ = 0.248.", "r²SCAN": -10.23, "TASK": -10.73, "HSE06": -10.99, "HISS": -11.99, "DD-PBE0": -11.39, "DD-RSH-CAM": -12.15}, {"member": "In₂O₃, in cells of 150 atoms, cooled at 30 K/ps", "note": "r²SCAN's standard error over 6 cells is 0.04. The two DD hybrids take 1/ε∞ = 0.238.", "r²SCAN": -10.43, "TASK": -10.97, "HSE06": -11.13, "HISS": -12.18, "DD-PBE0": -11.46, "DD-RSH-CAM": -12.19}], "agreement": {"margin": 0.09, "all methods": {"on_each_member's_sign": {"agree": 4, "disagree": 0}, "on_each_pair's_order": {"agree": 0, "disagree": 0, "too_close_to_tell": 6}}, "TASK against r²SCAN": {"on_each_member's_sign": {"agree": 4, "disagree": 0}, "on_each_pair's_order": {"agree": 5, "disagree": 0, "too_close_to_tell": 1}, "mean_difference": -0.5, "mean_absolute_difference_as_percent_of_the_mean_size": 4.9, "mean_absolute_difference_in_changes_between_members_as_percent_of_their_mean_size": 15.7}, "HSE06 against r²SCAN": {"on_each_member's_sign": {"agree": 4, "disagree": 0}, "on_each_pair's_order": {"agree": 5, "disagree": 0, "too_close_to_tell": 1}, "mean_difference": -0.772, "mean_absolute_difference_as_percent_of_the_mean_size": 7.6, "mean_absolute_difference_in_changes_between_members_as_percent_of_their_mean_size": 33.9}, "HISS against r²SCAN": {"on_each_member's_sign": {"agree": 4, "disagree": 0}, "on_each_pair's_order": {"agree": 4, "disagree": 0, "too_close_to_tell": 2}, "mean_difference": -1.79, "mean_absolute_difference_as_percent_of_the_mean_size": 17.6, "mean_absolute_difference_in_changes_between_members_as_percent_of_their_mean_size": 28.3}, "DD-PBE0 against r²SCAN": {"on_each_member's_sign": {"agree": 4, "disagree": 0}, "on_each_pair's_order": {"agree": 1, "disagree": 0, "too_close_to_tell": 5}, "mean_difference": -1.2, "mean_absolute_difference_as_percent_of_the_mean_size": 11.7, "mean_absolute_difference_in_changes_between_members_as_percent_of_their_mean_size": 81.1}, "DD-RSH-CAM against r²SCAN": {"on_each_member's_sign": {"agree": 4, "disagree": 0}, "on_each_pair's_order": {"agree": 0, "disagree": 0, "too_close_to_tell": 6}, "mean_difference": -1.98, "mean_absolute_difference_as_percent_of_the_mean_size": 19.4, "mean_absolute_difference_in_changes_between_members_as_percent_of_their_mean_size": 111.0}}}, {"quantity": "conduction edge against a reference at the O atoms, in eV", "methods_and_checks": ["Plane-wave PAW calculations in the DFT code, on periodic amorphous cells of 52 to 72 metal atoms, which a learned potential quenched and r²SCAN relaxed. The other methods are single points there, and the nuclei are at rest. DD-PBE0 has 1/ε∞ of exact exchange, and HISS is a double range-separated hybrid. DD-RSH-CAM has Thomas and Fermi's range here, counting any filled outer d shells, which isn't fitted to ε(q) as the published method's is. Each value is from six cells, which the methods share, so they can agree on a difference that is only the cells' scatter. Cells that began to crystallise, or that formed an O–O or metal–metal bond, were dropped, and r²SCAN aged the rest by keeping the lower forms that passing defects set off. Real films are sputtered or grown, and not quenched. An edge's zero is the electrostatic potential within 0.5 Å of the O nuclei, less the free atom's, as a mean. It depends on the PAW datasets, so only changes between films in one method mean anything. Those aren't band offsets, since the zero moves with O's neighbours, as a core level does."], "members": [{"member": "Sn:Zn = 1:1, in cells of 155 atoms, cooled at 30 K/ps", "note": "r²SCAN's standard error over 6 cells is 0.01. The two DD hybrids take 1/ε∞ = 0.263.", "r²SCAN": -8.85, "TASK": -8.49, "HSE06": -8.58, "HISS": -8.66, "DD-PBE0": -8.26, "DD-RSH-CAM": -8.26}, {"member": "In:Sn:Zn = 1:1:1, in cells of 150 atoms, cooled at 30 K/ps", "note": "r²SCAN's standard error over 6 cells is 0.01. The two DD hybrids take 1/ε∞ = 0.256.", "r²SCAN": -9.05, "TASK": -8.68, "HSE06": -8.79, "HISS": -8.87, "DD-PBE0": -8.49, "DD-RSH-CAM": -8.5}, {"member": "In:Sn:Zn = 4:1:1, in cells of 150 atoms, cooled at 30 K/ps", "note": "r²SCAN's standard error over 6 cells is 0.008. The two DD hybrids take 1/ε∞ = 0.248.", "r²SCAN": -9.27, "TASK": -8.91, "HSE06": -9.03, "HISS": -9.12, "DD-PBE0": -8.75, "DD-RSH-CAM": -8.77}, {"member": "In₂O₃, in cells of 150 atoms, cooled at 30 K/ps", "note": "r²SCAN's standard error over 6 cells is 0.008. The two DD hybrids take 1/ε∞ = 0.238.", "r²SCAN": -9.5, "TASK": -9.16, "HSE06": -9.27, "HISS": -9.38, "DD-PBE0": -9.02, "DD-RSH-CAM": -9.05}], "agreement": {"margin": 0.03, "all methods": {"on_each_member's_sign": {"agree": 4, "disagree": 0}, "on_each_pair's_order": {"agree": 6, "disagree": 0}}, "TASK against r²SCAN": {"on_each_member's_sign": {"agree": 4, "disagree": 0}, "on_each_pair's_order": {"agree": 6, "disagree": 0}, "mean_difference": 0.357, "mean_absolute_difference_as_percent_of_the_mean_size": 3.9, "mean_absolute_difference_in_changes_between_members_as_percent_of_their_mean_size": 4.1}, "HSE06 against r²SCAN": {"on_each_member's_sign": {"agree": 4, "disagree": 0}, "on_each_pair's_order": {"agree": 6, "disagree": 0}, "mean_difference": 0.25, "mean_absolute_difference_as_percent_of_the_mean_size": 2.7, "mean_absolute_difference_in_changes_between_members_as_percent_of_their_mean_size": 6.5}, "HISS against r²SCAN": {"on_each_member's_sign": {"agree": 4, "disagree": 0}, "on_each_pair's_order": {"agree": 6, "disagree": 0}, "mean_difference": 0.16, "mean_absolute_difference_as_percent_of_the_mean_size": 1.7, "mean_absolute_difference_in_changes_between_members_as_percent_of_their_mean_size": 11.1}, "DD-PBE0 against r²SCAN": {"on_each_member's_sign": {"agree": 4, "disagree": 0}, "on_each_pair's_order": {"agree": 6, "disagree": 0}, "mean_difference": 0.538, "mean_absolute_difference_as_percent_of_the_mean_size": 5.9, "mean_absolute_difference_in_changes_between_members_as_percent_of_their_mean_size": 17.1}, "DD-RSH-CAM against r²SCAN": {"on_each_member's_sign": {"agree": 4, "disagree": 0}, "on_each_pair's_order": {"agree": 6, "disagree": 0}, "mean_difference": 0.522, "mean_absolute_difference_as_percent_of_the_mean_size": 5.7, "mean_absolute_difference_in_changes_between_members_as_percent_of_their_mean_size": 21.7}}}, {"quantity": "electron's effective mass, in m₀", "methods_and_checks": ["Plane-wave PAW calculations in the DFT code, on periodic amorphous cells of 52 to 72 metal atoms, which a learned potential quenched and r²SCAN relaxed. The other methods are single points there, and the nuclei are at rest. Each value is from six cells, which the methods share, so they can agree on a difference that is only the cells' scatter. Cells that began to crystallise, or that formed an O–O or metal–metal bond, were dropped, and r²SCAN aged the rest by keeping the lower forms that passing defects set off. Real films are sputtered or grown, and not quenched. The mass is the mean of three at the conduction band's minimum, with no carriers."], "members": [{"member": "Sn:Zn = 1:1, in cells of 155 atoms, cooled at 30 K/ps", "note": "r²SCAN's standard error over 6 cells is 0.002.", "r²SCAN": 0.225, "TASK": 0.277, "HSE06": 0.248}, {"member": "In:Sn:Zn = 1:1:1, in cells of 150 atoms, cooled at 30 K/ps", "note": "r²SCAN's standard error over 6 cells is 0.002.", "r²SCAN": 0.209, "TASK": 0.259, "HSE06": 0.232}, {"member": "In:Sn:Zn = 4:1:1, in cells of 150 atoms, cooled at 30 K/ps", "note": "r²SCAN's standard error over 6 cells is 0.002.", "r²SCAN": 0.195, "TASK": 0.244, "HSE06": 0.218}, {"member": "In₂O₃, in cells of 150 atoms, cooled at 30 K/ps", "note": "r²SCAN's standard error over 6 cells is 0.002.", "r²SCAN": 0.179, "TASK": 0.226, "HSE06": 0.202}], "agreement": {"margin": 0.004, "all methods": {"on_each_member's_sign": {"agree": 4, "disagree": 0}, "on_each_pair's_order": {"agree": 6, "disagree": 0}}, "TASK against r²SCAN": {"on_each_member's_sign": {"agree": 4, "disagree": 0}, "on_each_pair's_order": {"agree": 6, "disagree": 0}, "mean_difference": 0.0495, "mean_absolute_difference_as_percent_of_the_mean_size": 24.5, "mean_absolute_difference_in_changes_between_members_as_percent_of_their_mean_size": 10.5}, "HSE06 against r²SCAN": {"on_each_member's_sign": {"agree": 4, "disagree": 0}, "on_each_pair's_order": {"agree": 6, "disagree": 0}, "mean_difference": 0.023, "mean_absolute_difference_as_percent_of_the_mean_size": 11.4, "mean_absolute_difference_in_changes_between_members_as_percent_of_their_mean_size": 0.0}}}, {"quantity": "optical permittivity ε∞", "methods_and_checks": ["Plane-wave PAW calculations in the DFT code, on periodic amorphous cells of 52 to 72 metal atoms, which a learned potential quenched and r²SCAN relaxed. The other methods are single points there, and the nuclei are at rest. Each value is from six cells, which the methods share, so they can agree on a difference that is only the cells' scatter. Cells that began to crystallise, or that formed an O–O or metal–metal bond, were dropped, and r²SCAN aged the rest by keeping the lower forms that passing defects set off. Real films are sputtered or grown, and not quenched. DD-PBE0's share of exact exchange is here 1.11 over r²SCAN's ε∞ of the cell. Its field is here at one k-point, in place of a 2×2×2 mesh, which lowered its ε∞ by 1% in a cell of InGaZnO₄."], "members": [{"member": "Sn:Zn = 1:1, in cells of 155 atoms, cooled at 30 K/ps", "note": "r²SCAN's standard error over 6 cells is 0.03.", "r²SCAN": 4.25, "DD-PBE0": 3.8}, {"member": "In:Sn:Zn = 1:1:1, in cells of 150 atoms, cooled at 30 K/ps", "note": "r²SCAN's standard error over 6 cells is 0.02.", "r²SCAN": 4.37, "DD-PBE0": 3.91}, {"member": "In:Sn:Zn = 4:1:1, in cells of 150 atoms, cooled at 30 K/ps", "note": "r²SCAN's standard error over 6 cells is 0.03.", "r²SCAN": 4.49, "DD-PBE0": 4.03}, {"member": "In₂O₃, in cells of 150 atoms, cooled at 30 K/ps", "note": "r²SCAN's standard error over 6 cells is 0.02.", "r²SCAN": 4.65, "DD-PBE0": 4.2}], "agreement": {"margin": 0.05, "DD-PBE0 against r²SCAN": {"on_each_member's_sign": {"agree": 4, "disagree": 0}, "on_each_pair's_order": {"agree": 6, "disagree": 0}, "mean_difference": -0.455, "mean_absolute_difference_as_percent_of_the_mean_size": 10.2, "mean_absolute_difference_in_changes_between_members_as_percent_of_their_mean_size": 3.0}}}, {"quantity": "ions' part of the static permittivity", "methods_and_checks": ["Plane-wave PAW calculations in the DFT code, on periodic amorphous cells of 52 to 72 metal atoms, which a learned potential quenched and r²SCAN relaxed. The other methods are single points there, and the nuclei are at rest. Each value is from six cells, which the methods share, so they can agree on a difference that is only the cells' scatter. Cells that began to crystallise, or that formed an O–O or metal–metal bond, were dropped, and r²SCAN aged the rest by keeping the lower forms that passing defects set off. Real films are sputtered or grown, and not quenched. The ions' part is harmonic and at fixed strain, and one soft mode can raise it greatly, so a film's is its cells' median."], "members": [{"member": "Sn:Zn = 1:1, in cells of 155 atoms, cooled at 30 K/ps", "note": "r²SCAN's standard error over 6 cells is 0.3.", "r²SCAN": 9.7}, {"member": "In:Sn:Zn = 1:1:1, in cells of 150 atoms, cooled at 30 K/ps", "note": "r²SCAN's standard error over 6 cells is 0.7.", "r²SCAN": 11.1}, {"member": "In:Sn:Zn = 4:1:1, in cells of 150 atoms, cooled at 30 K/ps", "note": "r²SCAN's standard error over 6 cells is 0.8.", "r²SCAN": 11.4}, {"member": "In₂O₃, in cells of 150 atoms, cooled at 30 K/ps", "note": "r²SCAN's standard error over 6 cells is 0.5.", "r²SCAN": 12.4}]}, {"quantity": "density, in g/cm³", "methods_and_checks": ["Plane-wave PAW calculations in the DFT code, on periodic amorphous cells of 52 to 72 metal atoms, which a learned potential quenched and r²SCAN relaxed. The other methods are single points there, and the nuclei are at rest. Each value is from six cells, which the methods share, so they can agree on a difference that is only the cells' scatter. Cells that began to crystallise, or that formed an O–O or metal–metal bond, were dropped, and r²SCAN aged the rest by keeping the lower forms that passing defects set off. Real films are sputtered or grown, and not quenched. Measured amorphous oxides with Sn, Si or Mg were compared with the nearest of our films, or with a mean of two. Films with W, Al, Hf or any other added cation weren't checked, nor were any masses, edges or permittivities. Four densities, of In–Si and In–Sn oxides, were 7.2% off in r²SCAN (root mean square), and their changes by 60% of the measured ones, which misses our bars of 5 and 50%. In–Si's three were 5 to 9% too high and In–Sn's 4% too low, but they were measured in different ways. With no bar set, ours were 16 and 21% denser than an ALD Sn–Zn oxide and SnO₂ from solution."], "members": [{"member": "Sn:Zn = 1:1, in cells of 155 atoms, cooled at 30 K/ps", "note": "r²SCAN's standard error over 6 cells is 0.03. Its cells' Bragg strength, a measure of order that is about 1 in a crystal, and lower in a glass's larger cells, is 0.19.", "r²SCAN": 6.2}, {"member": "In:Sn:Zn = 1:1:1, in cells of 150 atoms, cooled at 30 K/ps", "note": "r²SCAN's standard error over 6 cells is 0.03. Its cells' Bragg strength, a measure of order that is about 1 in a crystal, and lower in a glass's larger cells, is 0.19.", "r²SCAN": 6.49}, {"member": "In:Sn:Zn = 4:1:1, in cells of 150 atoms, cooled at 30 K/ps", "note": "r²SCAN's standard error over 6 cells is 0.05. Its cells' Bragg strength, a measure of order that is about 1 in a crystal, and lower in a glass's larger cells, is 0.25.", "r²SCAN": 6.72}, {"member": "In₂O₃, in cells of 150 atoms, cooled at 30 K/ps", "note": "r²SCAN's standard error over 6 cells is 0.03. Its cells' Bragg strength, a measure of order that is about 1 in a crystal, and lower in a glass's larger cells, is 0.27.", "r²SCAN": 7.01}]}, {"quantity": "mean Sn–O bond, in Å", "methods_and_checks": ["Plane-wave PAW calculations in the DFT code, on periodic amorphous cells of 52 to 72 metal atoms, which a learned potential quenched and r²SCAN relaxed. The other methods are single points there, and the nuclei are at rest. Each value is from six cells, which the methods share, so they can agree on a difference that is only the cells' scatter. Cells that began to crystallise, or that formed an O–O or metal–metal bond, were dropped, and r²SCAN aged the rest by keeping the lower forms that passing defects set off. Real films are sputtered or grown, and not quenched. A metal atom is bonded to each O within 2.65 Å for In, 2.4 Å for Ga, 2.35 Å for Al, 2.7 Å for Sc, 2.95 Å for Y, 3.2 Å for La, 2.15 Å for Si, 2.35 Å for Ge, 2.6 Å for Sn, 2.55 Å for Ti, 2.8 Å for Zr, 2.75 Å for Hf, 2.55 Å for Sb, 2.65 Å for Nb, 2.6 Å for Ta, 2.55 Å for W, 2.65 Å for Mg and 2.5 Å for Zn."], "members": [{"member": "Sn:Zn = 1:1, in cells of 155 atoms, cooled at 30 K/ps", "note": "r²SCAN's standard error over 6 cells is 0.003.", "r²SCAN": 2.081}, {"member": "In:Sn:Zn = 1:1:1, in cells of 150 atoms, cooled at 30 K/ps", "note": "r²SCAN's standard error over 6 cells is 0.003.", "r²SCAN": 2.079}, {"member": "In:Sn:Zn = 4:1:1, in cells of 150 atoms, cooled at 30 K/ps", "note": "r²SCAN's standard error over 6 cells is 0.003.", "r²SCAN": 2.076}]}, {"quantity": "mean Zn–O bond, in Å", "methods_and_checks": ["Plane-wave PAW calculations in the DFT code, on periodic amorphous cells of 52 to 72 metal atoms, which a learned potential quenched and r²SCAN relaxed. The other methods are single points there, and the nuclei are at rest. Each value is from six cells, which the methods share, so they can agree on a difference that is only the cells' scatter. Cells that began to crystallise, or that formed an O–O or metal–metal bond, were dropped, and r²SCAN aged the rest by keeping the lower forms that passing defects set off. Real films are sputtered or grown, and not quenched. A metal atom is bonded to each O within 2.65 Å for In, 2.4 Å for Ga, 2.35 Å for Al, 2.7 Å for Sc, 2.95 Å for Y, 3.2 Å for La, 2.15 Å for Si, 2.35 Å for Ge, 2.6 Å for Sn, 2.55 Å for Ti, 2.8 Å for Zr, 2.75 Å for Hf, 2.55 Å for Sb, 2.65 Å for Nb, 2.6 Å for Ta, 2.55 Å for W, 2.65 Å for Mg and 2.5 Å for Zn."], "members": [{"member": "Sn:Zn = 1:1, in cells of 155 atoms, cooled at 30 K/ps", "note": "r²SCAN's standard error over 6 cells is 0.006.", "r²SCAN": 2.031}, {"member": "In:Sn:Zn = 1:1:1, in cells of 150 atoms, cooled at 30 K/ps", "note": "r²SCAN's standard error over 6 cells is 0.003.", "r²SCAN": 2.036}, {"member": "In:Sn:Zn = 4:1:1, in cells of 150 atoms, cooled at 30 K/ps", "note": "r²SCAN's standard error over 6 cells is 0.009.", "r²SCAN": 2.045}]}, {"quantity": "mean number of bonds of Sn", "methods_and_checks": ["Plane-wave PAW calculations in the DFT code, on periodic amorphous cells of 52 to 72 metal atoms, which a learned potential quenched and r²SCAN relaxed. The other methods are single points there, and the nuclei are at rest. Each value is from six cells, which the methods share, so they can agree on a difference that is only the cells' scatter. Cells that began to crystallise, or that formed an O–O or metal–metal bond, were dropped, and r²SCAN aged the rest by keeping the lower forms that passing defects set off. Real films are sputtered or grown, and not quenched. A metal atom is bonded to each O within 2.65 Å for In, 2.4 Å for Ga, 2.35 Å for Al, 2.7 Å for Sc, 2.95 Å for Y, 3.2 Å for La, 2.15 Å for Si, 2.35 Å for Ge, 2.6 Å for Sn, 2.55 Å for Ti, 2.8 Å for Zr, 2.75 Å for Hf, 2.55 Å for Sb, 2.65 Å for Nb, 2.6 Å for Ta, 2.55 Å for W, 2.65 Å for Mg and 2.5 Å for Zn."], "members": [{"member": "Sn:Zn = 1:1, in cells of 155 atoms, cooled at 30 K/ps", "note": "r²SCAN's standard error over 6 cells is 0.04.", "r²SCAN": 5.79}, {"member": "In:Sn:Zn = 1:1:1, in cells of 150 atoms, cooled at 30 K/ps", "note": "r²SCAN's standard error over 6 cells is 0.03.", "r²SCAN": 5.83}, {"member": "In:Sn:Zn = 4:1:1, in cells of 150 atoms, cooled at 30 K/ps", "note": "r²SCAN's standard error over 6 cells is 0.04.", "r²SCAN": 5.8}]}, {"quantity": "mean number of bonds of Zn", "methods_and_checks": ["Plane-wave PAW calculations in the DFT code, on periodic amorphous cells of 52 to 72 metal atoms, which a learned potential quenched and r²SCAN relaxed. The other methods are single points there, and the nuclei are at rest. Each value is from six cells, which the methods share, so they can agree on a difference that is only the cells' scatter. Cells that began to crystallise, or that formed an O–O or metal–metal bond, were dropped, and r²SCAN aged the rest by keeping the lower forms that passing defects set off. Real films are sputtered or grown, and not quenched. A metal atom is bonded to each O within 2.65 Å for In, 2.4 Å for Ga, 2.35 Å for Al, 2.7 Å for Sc, 2.95 Å for Y, 3.2 Å for La, 2.15 Å for Si, 2.35 Å for Ge, 2.6 Å for Sn, 2.55 Å for Ti, 2.8 Å for Zr, 2.75 Å for Hf, 2.55 Å for Sb, 2.65 Å for Nb, 2.6 Å for Ta, 2.55 Å for W, 2.65 Å for Mg and 2.5 Å for Zn."], "members": [{"member": "Sn:Zn = 1:1, in cells of 155 atoms, cooled at 30 K/ps", "note": "r²SCAN's standard error over 6 cells is 0.05.", "r²SCAN": 4.35}, {"member": "In:Sn:Zn = 1:1:1, in cells of 150 atoms, cooled at 30 K/ps", "note": "r²SCAN's standard error over 6 cells is 0.03.", "r²SCAN": 4.35}, {"member": "In:Sn:Zn = 4:1:1, in cells of 150 atoms, cooled at 30 K/ps", "note": "r²SCAN's standard error over 6 cells is 0.09.", "r²SCAN": 4.48}]}, {"quantity": "mean number of bonds of O", "methods_and_checks": ["Plane-wave PAW calculations in the DFT code, on periodic amorphous cells of 52 to 72 metal atoms, which a learned potential quenched and r²SCAN relaxed. The other methods are single points there, and the nuclei are at rest. Each value is from six cells, which the methods share, so they can agree on a difference that is only the cells' scatter. Cells that began to crystallise, or that formed an O–O or metal–metal bond, were dropped, and r²SCAN aged the rest by keeping the lower forms that passing defects set off. Real films are sputtered or grown, and not quenched. A metal atom is bonded to each O within 2.65 Å for In, 2.4 Å for Ga, 2.35 Å for Al, 2.7 Å for Sc, 2.95 Å for Y, 3.2 Å for La, 2.15 Å for Si, 2.35 Å for Ge, 2.6 Å for Sn, 2.55 Å for Ti, 2.8 Å for Zr, 2.75 Å for Hf, 2.55 Å for Sb, 2.65 Å for Nb, 2.6 Å for Ta, 2.55 Å for W, 2.65 Å for Mg and 2.5 Å for Zn."], "members": [{"member": "Sn:Zn = 1:1, in cells of 155 atoms, cooled at 30 K/ps", "note": "r²SCAN's standard error over 6 cells is 0.02.", "r²SCAN": 3.38}, {"member": "In:Sn:Zn = 1:1:1, in cells of 150 atoms, cooled at 30 K/ps", "note": "r²SCAN's standard error over 6 cells is 0.02.", "r²SCAN": 3.51}, {"member": "In:Sn:Zn = 4:1:1, in cells of 150 atoms, cooled at 30 K/ps", "note": "r²SCAN's standard error over 6 cells is 0.03.", "r²SCAN": 3.63}, {"member": "In₂O₃, in cells of 150 atoms, cooled at 30 K/ps", "note": "r²SCAN's standard error over 6 cells is 0.01.", "r²SCAN": 3.77}]}, {"quantity": "mean In–O bond, in Å", "methods_and_checks": ["Plane-wave PAW calculations in the DFT code, on periodic amorphous cells of 52 to 72 metal atoms, which a learned potential quenched and r²SCAN relaxed. The other methods are single points there, and the nuclei are at rest. Each value is from six cells, which the methods share, so they can agree on a difference that is only the cells' scatter. Cells that began to crystallise, or that formed an O–O or metal–metal bond, were dropped, and r²SCAN aged the rest by keeping the lower forms that passing defects set off. Real films are sputtered or grown, and not quenched. A metal atom is bonded to each O within 2.65 Å for In, 2.4 Å for Ga, 2.35 Å for Al, 2.7 Å for Sc, 2.95 Å for Y, 3.2 Å for La, 2.15 Å for Si, 2.35 Å for Ge, 2.6 Å for Sn, 2.55 Å for Ti, 2.8 Å for Zr, 2.75 Å for Hf, 2.55 Å for Sb, 2.65 Å for Nb, 2.6 Å for Ta, 2.55 Å for W, 2.65 Å for Mg and 2.5 Å for Zn."], "members": [{"member": "In:Sn:Zn = 1:1:1, in cells of 150 atoms, cooled at 30 K/ps", "note": "r²SCAN's standard error over 6 cells is 0.005.", "r²SCAN": 2.192}, {"member": "In:Sn:Zn = 4:1:1, in cells of 150 atoms, cooled at 30 K/ps", "note": "r²SCAN's standard error over 6 cells is 0.003.", "r²SCAN": 2.189}, {"member": "In₂O₃, in cells of 150 atoms, cooled at 30 K/ps", "note": "r²SCAN's standard error over 6 cells is 0.002.", "r²SCAN": 2.19}]}, {"quantity": "mean number of bonds of In", "methods_and_checks": ["Plane-wave PAW calculations in the DFT code, on periodic amorphous cells of 52 to 72 metal atoms, which a learned potential quenched and r²SCAN relaxed. The other methods are single points there, and the nuclei are at rest. Each value is from six cells, which the methods share, so they can agree on a difference that is only the cells' scatter. Cells that began to crystallise, or that formed an O–O or metal–metal bond, were dropped, and r²SCAN aged the rest by keeping the lower forms that passing defects set off. Real films are sputtered or grown, and not quenched. A metal atom is bonded to each O within 2.65 Å for In, 2.4 Å for Ga, 2.35 Å for Al, 2.7 Å for Sc, 2.95 Å for Y, 3.2 Å for La, 2.15 Å for Si, 2.35 Å for Ge, 2.6 Å for Sn, 2.55 Å for Ti, 2.8 Å for Zr, 2.75 Å for Hf, 2.55 Å for Sb, 2.65 Å for Nb, 2.6 Å for Ta, 2.55 Å for W, 2.65 Å for Mg and 2.5 Å for Zn."], "members": [{"member": "In:Sn:Zn = 1:1:1, in cells of 150 atoms, cooled at 30 K/ps", "note": "r²SCAN's standard error over 6 cells is 0.06.", "r²SCAN": 5.6}, {"member": "In:Sn:Zn = 4:1:1, in cells of 150 atoms, cooled at 30 K/ps", "note": "r²SCAN's standard error over 6 cells is 0.04.", "r²SCAN": 5.6}, {"member": "In₂O₃, in cells of 150 atoms, cooled at 30 K/ps", "note": "r²SCAN's standard error over 6 cells is 0.02.", "r²SCAN": 5.65}]}]}